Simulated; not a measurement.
{"material": "P6₃/mmc MoSe₂(0001) on F-43m BeSe(110)", "family": "junctions of semiconductors and insulators", "design": {"substrate": "BeSe", "film": "MoSe2", "fit": 1}, "method": "One abrupt interface between two stoichiometric slabs in vacuum, at 0 K, with the film strained to the substrate. Indices are on the axes of each space group's standard setting. Each crystal was relaxed beforehand in r²SCAN+rVV10 in VASP. The learned potential PET-MAD ranked its faces and endings, and with D3 chose the arrangement, and but for magnetic metals and some other magnets set the film's thinning and inner displacements and each slab's far face, which DFT holds as they are. r²SCAN+rVV10 in our DFT code (PAW, 480 eV, dipole correction) relaxed up to 6 Å on each side of the interface, and the same atoms of each slab alone, for up to three pairs of endings. The values are those of the pair with the highest work of separation less the cost of its two cuts, which is the potential's less what the bare slabs gain in DFT. Band edges are those of the unstrained bulk crystals in HSE06, plus any spin–orbit shift from r²SCAN in VASP, lined up by the atoms' potentials in each slab's middle, and followed to the interface along any field there.", "check_against_measurements": {"summary": "The valence offsets were compared with published measurements on 103 pairs, whatever face was measured, and the conduction offsets on 40, many of them derived from measured gaps. They were 0.91 and 0.93 eV off (root mean square). Half of the valence offsets were within 0.38 eV, but 19 missed by over 1 eV, and the worst by 3.9 eV. Sorted afterwards, those with a face that is said to be made neutral by a partly filled plane, or with a warning of a field, did no better than predicting no change, and those with a gap of over 6 eV were about 1.2 eV off. The work and the dipole are unchecked. About a fifth of the library was added after this comparison: most of its magnets, ordered alloys and semimetals, every crystal of over 24 atoms, and those with Pr, Nd or a noble gas.", "properties": {"valence offset": {"bar": "missed, with a mean error in a change of 0.92 eV, against a bar of 0.35 and 1.76 for predicting no change", "least_change_taken_as_resolved": "0.95 eV"}, "conduction offset": {"bar": "missed, with a mean error in a change of 0.70 eV, against a bar of 0.35 and 1.42 for predicting no change", "least_change_taken_as_resolved": "0.95 eV"}}}, "known_limit": "Our DFT code often warns that a k-mesh, which is shifted off Γ, lacks the crystal's symmetry. For 107 bulk crystals with that warning, the HSE06 gaps were within 0.1 eV of VASP's. Its effect on the slabs is untested.", "warnings": ["Nothing tests how far the two crystals would react in time, or whether this interface could be grown. Other faces, endings or oxygen contents can give very different values."], "substrate": {"formula": "BeSe", "space_group": "F-43m", "lattice_lengths_A": [5.156, 5.156, 5.156], "face": "(110)", "cells_in_the_ending": 1, "outer_planes_before_relaxing": "BeSe, BeSe at 1.8 Å", "on_the_relaxed_bare_face": "each element's outermost atom lies at a depth of 0.0 Å for Se and 0.5 Å for Be", "hse06_gap_eV": 3.34, "r2scan_rvv10_gap_without_spin_orbit_coupling_eV": 3.06, "spin_orbit_coupling_included": true, "bare_ionisation_energy_eV": 6.39, "bare_electron_affinity_eV": 3.05}, "film": {"formula": "MoSe2", "space_group": "P6_3/mmc", "lattice_lengths_A": [3.31, 3.31, 13.126], "face": "(0001)", "cells_in_the_ending": 1, "outer_planes_before_relaxing": "Se, Mo at 1.7 Å", "on_the_relaxed_bare_face": "each element's outermost atom lies at a depth of 0.0 Å for Se and 1.7 Å for Mo", "note": "The lattice lengths are the unstrained crystal's, and the bare levels the strained film's.", "hse06_gap_eV": 1.4, "r2scan_rvv10_gap_without_spin_orbit_coupling_eV": 1.0, "spin_orbit_coupling_included": true, "bare_ionisation_energy_eV": 5.36, "bare_electron_affinity_eV": 3.95}, "fit": "10 cells of MoSe₂(0001) on 5 of BeSe(110), with [14-50] along [1-11], in 94.0 Å² and 220 atoms; the film is strained by +4.2% and −5.0% in the plane and +0.8% along its normal", "values": {"valence_offset_eV": 1.1, "conduction_offset_eV": -0.84, "work_of_separation_J_per_m2": 0.23, "shortest_distance_across_A": 3.47, "interface_dipole_eV": 0.07, "alignment": "straddling (type I), with the lower conduction edge in MoSe₂ and the higher valence edge in MoSe₂"}, "standard_errors": {}, "definitions": {"valence_offset_eV": "The film's valence edge less the substrate's.", "conduction_offset_eV": "The film's conduction edge less the substrate's.", "work_of_separation_J_per_m2": "The energy to part the interface into two relaxed slabs, with the film still strained.", "shortest_distance_across_A": "The shortest distance between an atom of the substrate and one of the film.", "interface_dipole_eV": "How far joining raises the film's levels against the substrate's, from where a common vacuum level puts them."}, "search": ["the learned potential PET-MAD, with D3's dispersion, relaxed 32 placings, and has a work of separation of 0.27 J/m² for this one", "BeSe ends, before relaxing and in one cell of its face, in BeSe, BeSe at 1.8 Å", "MoSe₂ ends, before relaxing and in one cell of its face, in Se, Mo at 1.7 Å"], "other_endings": [], "bonding": "shortest distance across 3.47 Å (Se–Se, the film's atom first); contacts within 1.17 times their covalent radii and 0.7 Å of both atoms' shortest: none", "structure": {"cell_A": [[-7.291, 5.156, 0.0], [-3.645, -10.311, 0.0], [0.0, 0.0, 57.6]], "symbols": "Be Se Be Se Be Se Be Se Be Se Be Se Be Se Be Se Be Se Be Se Be Se Be Se Be Se Be Se Be Se Be Se Be Se Be Se Be Se Be Se Be Se Be Se Be Se Be Se Be Se Be Se Be Se Be Se Be Se Be Se Be Se Be Se Be Se Be Se Be Se Be Se Be Se Be Se Be Se Be Se Be Se Be Se Be Se Be Se Be Se Be Se Be Se Be Se Be Se Be Se Se Mo Se Se Mo Se Se Mo Se Se Mo Se Se Mo Se Se Mo Se Se Mo Se Se Mo Se Se Mo Se Se Mo Se Se Mo Se Se Mo Se Se Mo Se Se Mo Se Se Mo Se Se Mo Se Se Mo Se Se Mo Se Se Mo Se Se Mo Se Se Mo Se Se Mo Se Se Mo Se Se Mo Se Se Mo Se Se Mo Se Se Mo Se Se Mo Se Se Mo Se Se Mo Se Se Mo Se Se Mo Se Se Mo Se Se Mo Se Se Mo Se Se Mo Se Se Mo Se Se Mo Se Se Mo Se Se Mo Se", "substrate_atoms": 100, "positions_from_the_learned_potential_A": [[-5.47, -2.95, 7.75], [-7.29, -3.95, 7.2], [-7.29, -5.14, 9.08], [-5.47, -1.28, 9.14], [-5.47, -2.58, 10.97], [-7.29, -3.88, 10.95], [-7.29, -5.16, 12.77], [-5.47, -1.29, 12.77], [-5.47, -2.58, 14.59], [-7.29, -3.87, 14.59], [-7.29, -5.16, 16.42], [-5.47, -1.29, 16.42], [-5.47, -2.58, 18.24], [-7.29, -3.87, 18.24], [-7.29, -5.16, 20.04], [-5.47, -1.29, 20.05], [-5.46, -2.57, 21.9], [-7.29, -3.86, 21.87], [-7.3, -5.5, 23.26], [-5.46, -1.38, 23.76], [-5.47, 2.21, 7.75], [-7.29, 1.21, 7.2], [-7.29, 0.01, 9.08], [-9.11, -6.44, 9.14], [-5.47, 2.57, 10.97], [-7.29, 1.28, 10.95], [-7.29, -0.0, 12.77], [-9.11, -6.44, 12.77], [-5.47, 2.58, 14.59], [-7.29, 1.29, 14.59], [-7.29, 0.0, 16.42], [-9.11, -6.44, 16.42], [-5.47, 2.58, 18.24], [-7.29, 1.29, 18.24], [-7.29, -0.0, 20.04], [-5.47, 3.86, 20.06], [-5.47, 2.59, 21.93], [-7.29, 1.3, 21.88], [-7.29, -0.36, 23.25], [-5.47, 3.8, 23.8], [-1.82, -2.95, 7.75], [-3.64, -3.95, 7.2], [-3.64, -5.14, 9.08], [-1.82, -1.28, 9.14], [-1.82, -2.58, 10.97], [-3.64, -3.88, 10.95], [-3.65, -5.16, 12.77], [-1.82, -1.29, 12.77], [-1.82, -2.58, 14.59], [-3.65, -3.87, 14.59], [-3.65, -5.16, 16.42], [-1.82, -1.29, 16.42], [-1.82, -2.58, 18.24], [-3.65, -3.87, 18.24], [-3.64, -5.16, 20.04], [-1.82, -1.3, 20.06], [-1.82, -2.56, 21.92], [-3.64, -3.86, 21.87], [-3.65, -5.51, 23.26], [-1.82, -1.35, 23.78], [-5.47, -8.1, 7.75], [-3.64, 1.21, 7.2], [-3.64, 0.01, 9.08], [-5.47, -6.44, 9.14], [-5.47, -7.74, 10.97], [-3.64, 1.28, 10.95], [-3.65, 0.0, 12.77], [-5.47, -6.44, 12.77], [-5.47, -7.73, 14.59], [-3.65, 1.29, 14.59], [-3.65, 0.0, 16.42], [-5.47, -6.44, 16.42], [-5.47, -7.73, 18.24], [-3.65, 1.29, 18.24], [-3.64, 0.0, 20.04], [-5.47, -6.45, 20.06], [-5.47, -7.71, 21.93], [-3.65, 1.3, 21.87], [-3.64, -0.35, 23.25], [-5.48, -6.51, 23.8], [-9.11, -2.95, 7.75], [-3.64, -9.1, 7.2], [-3.64, -10.3, 9.08], [-9.11, -1.28, 9.14], [-9.11, -2.58, 10.97], [-3.64, -9.03, 10.95], [-10.94, -5.16, 12.77], [-9.11, -1.29, 12.77], [-9.11, -2.58, 14.59], [-3.65, -9.02, 14.59], [-10.94, -5.16, 16.42], [-9.11, -1.29, 16.42], [-9.11, -2.58, 18.24], [-3.65, -9.02, 18.24], [-7.29, 5.16, 20.04], [-9.11, -1.3, 20.06], [-9.11, -2.56, 21.92], [-3.65, -9.01, 21.87], [-7.29, 4.81, 23.25], [-9.12, -1.37, 23.8], [-6.69, -4.62, 50.4], [-4.77, -4.3, 48.74], [-6.69, -4.61, 47.08], [-4.79, -4.27, 43.75], [-6.71, -4.58, 42.09], [-4.78, -4.27, 40.43], [-6.71, -4.6, 37.16], [-4.78, -4.28, 35.5], [-6.71, -4.6, 33.83], [-4.84, -4.25, 30.51], [-6.75, -4.56, 28.85], [-4.83, -4.24, 27.18], [-9.97, -3.58, 50.4], [-8.05, -3.27, 48.74], [-9.97, -3.58, 47.08], [-8.07, -3.24, 43.75], [-9.99, -3.55, 42.09], [-8.07, -3.24, 40.43], [-9.99, -3.56, 37.16], [-8.06, -3.25, 35.5], [-9.99, -3.56, 33.83], [-8.12, -3.22, 30.5], [-10.03, -3.53, 28.84], [-8.11, -3.21, 27.18], [-7.42, -1.52, 50.4], [-5.5, -1.21, 48.74], [-7.42, -1.52, 47.08], [-5.51, -1.17, 43.75], [-7.44, -1.49, 42.09], [-5.51, -1.17, 40.43], [-7.44, -1.5, 37.16], [-5.51, -1.18, 35.5], [-7.44, -1.5, 33.83], [-5.56, -1.15, 30.52], [-7.49, -1.47, 28.86], [-5.56, -1.15, 27.22], [-4.87, 0.54, 50.4], [-2.95, 0.86, 48.74], [-4.87, 0.54, 47.08], [-2.96, 0.89, 43.75], [-4.89, 0.57, 42.09], [-2.96, 0.89, 40.43], [-4.88, 0.56, 37.16], [-2.96, 0.88, 35.5], [-4.89, 0.56, 33.83], [-3.0, 0.92, 30.51], [-4.93, 0.6, 28.86], [-3.01, 0.91, 27.18], [-5.96, -7.71, 50.4], [-4.04, -7.39, 48.74], [-5.96, -7.71, 47.08], [-4.06, -7.36, 43.75], [-5.98, -7.68, 42.09], [-4.06, -7.36, 40.43], [-5.98, -7.69, 37.16], [-4.05, -7.37, 35.5], [-5.98, -7.69, 33.83], [-4.1, -7.34, 30.5], [-6.02, -7.65, 28.84], [-4.09, -7.34, 27.19], [-3.41, -5.65, 50.4], [-8.78, -0.17, 48.74], [-3.41, -5.64, 47.08], [-8.8, -0.14, 43.75], [-3.43, -5.62, 42.09], [-8.8, -0.14, 40.43], [-3.43, -5.63, 37.16], [-8.79, -0.15, 35.5], [-3.43, -5.63, 33.83], [-8.85, -0.12, 30.52], [-3.48, -5.59, 28.85], [-8.84, -0.11, 27.2], [-8.15, 1.57, 50.4], [-6.23, 1.89, 48.74], [-8.15, 1.57, 47.08], [-6.24, 1.92, 43.75], [-8.17, 1.6, 42.09], [-6.24, 1.92, 40.43], [-8.17, 1.59, 37.16], [-6.24, 1.91, 35.5], [-8.17, 1.59, 33.83], [-6.29, 1.95, 30.51], [-8.21, 1.63, 28.87], [-6.3, 1.94, 27.19], [-5.6, 3.63, 50.4], [-7.32, -6.36, 48.74], [-5.6, 3.64, 47.08], [-7.34, -6.33, 43.75], [-5.62, 3.66, 42.09], [-7.34, -6.33, 40.43], [-5.61, 3.65, 37.16], [-7.34, -6.34, 35.5], [-5.62, 3.65, 33.83], [-7.38, -6.31, 30.5], [-5.66, 3.69, 28.84], [-7.38, -6.3, 27.19], [-4.14, -2.55, 50.4], [-2.22, -2.24, 48.74], [-4.14, -2.55, 47.08], [-2.23, -2.2, 43.75], [-4.16, -2.52, 42.09], [-2.23, -2.21, 40.43], [-4.16, -2.53, 37.16], [-2.23, -2.22, 35.5], [-4.16, -2.53, 33.83], [-2.28, -2.17, 30.52], [-4.21, -2.5, 28.87], [-2.29, -2.19, 27.22], [-1.59, -0.49, 50.4], [-10.6, -5.33, 48.74], [-1.59, -0.49, 47.08], [-10.62, -5.3, 43.75], [-1.61, -0.46, 42.09], [-10.62, -5.3, 40.43], [-1.6, -0.47, 37.16], [-10.62, -5.31, 35.5], [-1.61, -0.47, 33.83], [-10.66, -5.27, 30.5], [-1.66, -0.43, 28.85], [-10.67, -5.27, 27.18]], "relaxed_positions_A": [[-5.47, -2.95, 7.75], [-7.29, -3.95, 7.2], [-7.29, -5.14, 9.08], [-5.47, -1.28, 9.14], [-5.47, -2.58, 10.97], [-7.29, -3.88, 10.95], [-7.29, -5.16, 12.77], [-5.47, -1.29, 12.77], [-5.47, -2.58, 14.59], [-7.29, -3.87, 14.59], [-7.29, -5.16, 16.42], [-5.47, -1.29, 16.42], [-5.47, -2.58, 18.24], [-7.29, -3.87, 18.24], [-7.29, -5.16, 20.04], [-5.47, -1.3, 20.06], [-5.46, -2.58, 21.91], [-7.29, -3.86, 21.87], [-7.29, -5.49, 23.28], [-5.46, -1.37, 23.77], [-5.47, 2.21, 7.75], [-7.29, 1.21, 7.2], [-7.29, 0.01, 9.08], [-9.11, -6.44, 9.14], [-5.47, 2.57, 10.97], [-7.29, 1.28, 10.95], [-7.29, 0.0, 12.77], [-9.11, -6.44, 12.77], [-5.47, 2.58, 14.59], [-7.29, 1.29, 14.59], [-7.29, 0.0, 16.42], [-9.11, -6.44, 16.42], [-5.47, 2.58, 18.24], [-7.29, 1.29, 18.24], [-7.29, -0.0, 20.04], [-5.47, 3.86, 20.07], [-5.47, 2.59, 21.94], [-7.29, 1.29, 21.88], [-7.29, -0.35, 23.28], [-5.47, 3.8, 23.81], [-1.82, -2.95, 7.75], [-3.64, -3.95, 7.2], [-3.64, -5.14, 9.08], [-1.82, -1.28, 9.14], [-1.82, -2.58, 10.97], [-3.64, -3.88, 10.95], [-3.65, -5.16, 12.77], [-1.82, -1.29, 12.77], [-1.82, -2.58, 14.59], [-3.65, -3.87, 14.59], [-3.65, -5.16, 16.42], [-1.82, -1.29, 16.42], [-1.82, -2.58, 18.24], [-3.65, -3.87, 18.24], [-3.64, -5.16, 20.04], [-1.82, -1.3, 20.06], [-1.82, -2.57, 21.93], [-3.64, -3.86, 21.87], [-3.65, -5.5, 23.29], [-1.81, -1.35, 23.79], [-5.47, -8.1, 7.75], [-3.64, 1.21, 7.2], [-3.64, 0.01, 9.08], [-5.47, -6.44, 9.14], [-5.47, -7.74, 10.97], [-3.64, 1.28, 10.95], [-3.65, 0.0, 12.77], [-5.47, -6.44, 12.77], [-5.47, -7.73, 14.59], [-3.65, 1.29, 14.59], [-3.65, 0.0, 16.42], [-5.47, -6.44, 16.42], [-5.47, -7.73, 18.24], [-3.65, 1.29, 18.24], [-3.64, -0.0, 20.04], [-5.47, -6.45, 20.07], [-5.47, -7.72, 21.94], [-3.65, 1.3, 21.87], [-3.64, -0.34, 23.28], [-5.47, -6.51, 23.81], [-9.11, -2.95, 7.75], [-3.64, -9.1, 7.2], [-3.64, -10.3, 9.08], [-9.11, -1.28, 9.14], [-9.11, -2.58, 10.97], [-3.64, -9.03, 10.95], [-10.94, -5.16, 12.77], [-9.11, -1.29, 12.77], [-9.11, -2.58, 14.59], [-3.65, -9.02, 14.59], [-10.94, -5.16, 16.42], [-9.11, -1.29, 16.42], [-9.11, -2.58, 18.24], [-3.65, -9.02, 18.24], [-7.29, 5.15, 20.04], [-9.11, -1.3, 20.06], [-9.11, -2.57, 21.93], [-3.65, -9.01, 21.87], [-7.28, 4.82, 23.28], [-9.12, -1.37, 23.8], [-6.69, -4.49, 50.26], [-4.77, -4.18, 48.6], [-6.69, -4.49, 46.95], [-4.79, -4.14, 43.62], [-6.71, -4.46, 41.95], [-4.79, -4.15, 40.29], [-6.71, -4.47, 37.03], [-4.78, -4.16, 35.36], [-6.71, -4.47, 33.7], [-4.84, -4.26, 30.53], [-6.75, -4.56, 28.86], [-4.83, -4.24, 27.2], [-9.97, -3.46, 50.26], [-8.05, -3.15, 48.6], [-9.97, -3.46, 46.95], [-8.07, -3.11, 43.62], [-9.99, -3.43, 41.95], [-8.07, -3.11, 40.29], [-9.99, -3.44, 37.03], [-8.07, -3.12, 35.36], [-9.99, -3.44, 33.7], [-8.12, -3.23, 30.52], [-10.03, -3.53, 28.86], [-8.11, -3.21, 27.2], [-7.42, -1.4, 50.26], [-5.5, -1.08, 48.6], [-7.42, -1.4, 46.95], [-5.52, -1.05, 43.62], [-7.44, -1.37, 41.95], [-5.51, -1.05, 40.29], [-7.44, -1.38, 37.03], [-5.51, -1.06, 35.36], [-7.44, -1.38, 33.7], [-5.57, -1.15, 30.54], [-7.49, -1.47, 28.88], [-5.56, -1.15, 27.24], [-4.87, 0.66, 50.26], [-2.95, 0.98, 48.6], [-4.87, 0.66, 46.95], [-2.96, 1.01, 43.62], [-4.89, 0.69, 41.95], [-2.96, 1.01, 40.29], [-4.89, 0.68, 37.03], [-2.96, 1.0, 35.36], [-4.89, 0.68, 33.7], [-3.0, 0.91, 30.52], [-4.93, 0.6, 28.88], [-3.02, 0.9, 27.19], [-5.96, -7.59, 50.26], [-4.04, -7.27, 48.6], [-5.96, -7.58, 46.95], [-4.06, -7.24, 43.62], [-5.98, -7.56, 41.95], [-4.06, -7.24, 40.29], [-5.98, -7.57, 37.03], [-4.06, -7.25, 35.36], [-5.98, -7.57, 33.7], [-4.1, -7.35, 30.52], [-6.02, -7.66, 28.85], [-4.09, -7.34, 27.2], [-3.41, -5.52, 50.26], [-8.78, -0.05, 48.6], [-3.41, -5.52, 46.95], [-8.8, -0.02, 43.62], [-3.43, -5.49, 41.95], [-8.8, -0.02, 40.29], [-3.43, -5.51, 37.03], [-8.79, -0.03, 35.36], [-3.43, -5.5, 33.7], [-8.85, -0.13, 30.53], [-3.47, -5.59, 28.86], [-8.84, -0.11, 27.22], [-8.15, 1.69, 50.26], [-6.23, 2.01, 48.6], [-8.15, 1.7, 46.95], [-6.24, 2.04, 43.62], [-8.17, 1.72, 41.95], [-6.24, 2.04, 40.29], [-8.17, 1.71, 37.03], [-6.24, 2.03, 35.36], [-8.17, 1.71, 33.7], [-6.29, 1.95, 30.53], [-8.21, 1.63, 28.88], [-6.3, 1.93, 27.2], [-5.6, 3.75, 50.26], [-7.32, -6.24, 48.6], [-5.6, 3.76, 46.95], [-7.34, -6.21, 43.62], [-5.62, 3.79, 41.95], [-7.34, -6.21, 40.29], [-5.61, 3.77, 37.03], [-7.34, -6.22, 35.36], [-5.62, 3.78, 33.7], [-7.38, -6.31, 30.51], [-5.66, 3.68, 28.85], [-7.38, -6.31, 27.2], [-4.14, -2.43, 50.26], [-2.22, -2.11, 48.6], [-4.14, -2.43, 46.95], [-2.23, -2.08, 43.62], [-4.16, -2.4, 41.95], [-2.23, -2.08, 40.29], [-4.16, -2.41, 37.03], [-2.23, -2.09, 35.36], [-4.16, -2.41, 33.7], [-2.28, -2.18, 30.54], [-4.21, -2.5, 28.88], [-2.29, -2.2, 27.23], [-1.59, -0.37, 50.26], [-10.6, -5.21, 48.6], [-1.59, -0.37, 46.95], [-10.62, -5.18, 43.62], [-1.61, -0.34, 41.95], [-10.62, -5.18, 40.29], [-1.6, -0.35, 37.03], [-10.62, -5.19, 35.36], [-1.61, -0.35, 33.7], [-10.67, -5.28, 30.51], [-1.66, -0.44, 28.86], [-10.67, -5.28, 27.19]], "largest_force_eV_per_A": 0.035}, "run_times": ["structure search with the learned potential PET-MAD and D3 (220 atoms): 257 s on 16 vCPUs (Intel Xeon).", "r²SCAN+rVV10 potentials and edges of a bulk crystal in our DFT code, 2 runs (2 to 6 atoms): 5 s each on 16 vCPUs (AMD EPYC, Intel Xeon).", "HSE06 band edges of a bulk crystal in our DFT code, 2 runs (2 to 6 atoms): 9 s each on 16 vCPUs (AMD EPYC).", "r²SCAN+rVV10 relaxation of a slab in our DFT code, 3 runs (100 to 220 atoms): 99 to 892 s each on 16 vCPUs (AMD EPYC).", "r²SCAN+rVV10 single point of a slab in our DFT code, 3 runs (100 to 220 atoms): 79 to 450 s each on 16 vCPUs (AMD EPYC)."]}